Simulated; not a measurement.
{"formula": "Ti2At3Cl3", "space_group": "P-62m", "property": "orbital make-up of the electronic states", "method": {"name": "r²SCAN+rVV10, with Löwdin's projections of the states", "program": "our DFT code", "known_error": "In our tests on 61 crystals, our DFT code and VASP agreed within 0.05 eV on a centre and 1 point on a share nine times in ten, but another choice of orbitals often changes a share by 10 to 60% of itself, and typically moves a centre by 0.1 eV, or by 0.3 for an early metal's d and 0.7 for a metal's p."}, "notes": ["Our DFT code projects the states on free atoms' orbitals, made orthogonal by Löwdin's method, and our own script averages over energy, so counts and shares are approximate.", "A shell's centre is the mean energy of the middle 80% of its filled states, over all its element's atoms, and its marks are the means around their 10% and 90% points. Its count includes its share of the bonds, so a formally empty shell has one too.", "Energies are from the valence-band top, and states are counted down to −17 eV. A shell may have gaps between its marks, so its centre is a mean and needn't be a level. Weight in a distant band can pull a mark far out, and the centre too.", "The shares of the highest filled and the lowest empty state are means over any states that are degenerate with them. Those within 0.3 eV can differ, since a flatter band nearby can outweigh that state.", "The rest of the states lies in shells that aren't named, such as most elements' outer s, or in no orbital, as between the atoms. Most metals' empty p shells aren't projected on, so their neighbours' counts and shares take in part of that weight.", "These states are calculated without spin–orbit coupling, which would split At 6p.", "The remaining notes are on the crystal's structure and ground state.", "Nearly all the compounds of At from which the hull is built are copies of like elements' compounds, so a missing competing phase is likelier than usual.", "Spin–orbit coupling, left out unless a result names it, is strong in At. In our r²SCAN tests it raised four astatides' formation energies by 0.2 eV per At atom, lowered KAtF₄'s by as much, and narrowed the astatides' gaps by up to 0.9 eV.", "Without a U, the gap in r²SCAN+rVV10 of a compound with moments on an open d shell can be several times too narrow.", "r²SCAN+rVV10 can choose the wrong magnetic order, or give one to a crystal that really has none."], "structure": {"cell": {"a": 7.138, "c": 6.128}, "sites": [["Ti", "2e", 0, 0, 0.2669], ["At", "3f", 0.3326, 0, 0], ["Cl", "3g", 0.7265, 0, 0.5]], "relaxed_in": "r²SCAN+rVV10", "starting_structure": "a guess, made by putting other elements into another crystal's structure, with its cell estimated from like compounds, by learned potentials and a fit to DFT's volumes"}, "values": {"filled_shells": {"Ti 3d": {"electrons_per_atom": 2.6, "centre_eV": -2.78, "lower_mark_eV": -6.8, "upper_mark_eV": -0.3}, "At 6p": {"electrons_per_atom": 5.2, "centre_eV": -2.53, "lower_mark_eV": -4.3, "upper_mark_eV": -1.2}, "Cl 3p": {"electrons_per_atom": 5.4, "centre_eV": -4.54, "lower_mark_eV": -5.5, "upper_mark_eV": -2.8}}, "shares_within_0.3_eV_of_the_valence_band_top_percent": {"Ti 3d": 76, "At 6p": 14, "Cl 3p": 9, "the rest": 1}, "shares_within_0.3_eV_of_the_conduction_band_bottom_percent": {"Ti 3d": 84, "At 6p": 8, "Cl 3p": 7, "the rest": 2}, "shares_of_the_highest_filled_state_percent": {"Ti 3d": 75, "At 6p": 14, "Cl 3p": 9, "the rest": 1}, "shares_of_the_lowest_empty_state_percent": {"Ti 3d": 87, "Cl 3p": 6, "At 6p": 5, "the rest": 2}}, "ground_state": {"method": "r²SCAN+rVV10", "program": "our DFT code", "energy_above_hull_meV_per_atom": 27, "magnetic_order": "antiferromagnetic"}, "run_times": {"this_property": ["Our DFT code, r²SCAN+rVV10 single point with density of states (16 atoms, 60 k-points, 360-point k-mesh for the density of states, spin-polarised): 4.2 min on 16 vCPUs (Intel Xeon)."]}}